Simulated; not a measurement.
{"material": "amorphous As₃₆Ge₁₆Se₃₇.₄Te₁₀.₆", "family": "chalcogenide glasses", "design": {"Ge": 16, "As": 36, "Sb": 0, "Si": 0, "Ga": 0, "chalcogens": {"Se": 78, "Te": 22}}, "nominal_atomic_percent": {"As": 36, "Ge": 16, "Se": 37.44, "Te": 10.56}, "method": "One small cell of this glass, which a learned potential quenched from the melt. r²SCAN-D3 in the DFT code relaxed the atoms without spin, in a cell whose volume the potential had set, and HSE06 was run on the result. A gap lies between a cell's highest filled and lowest empty levels at Γ. The gap without tail states leaves about four orbitals per hundred atoms out of each band. The formation energy is from the elements' crystals, with no correction. The quench is many orders of magnitude faster than any real melt's, and the glass has no hydrogen or pores, so a deposited film may be denser or lighter. This composition may crystallise or unmix when it is really melted. In tests r²SCAN-D3 lowered the potential's resting cells by 20 to 75 meV/atom, so the potential's structures are approximate.", "check_against_measurements": "None of these values has been checked against measurements.", "atoms_in_the_cell": {"As": 28, "Ge": 13, "Se": 29, "Te": 8}, "shows_crystalline_order": false, "formation_energy_ev_per_atom": -0.025, "r2scan_gap_ev": 0.665, "r2scan_gap_without_tail_states_ev": 1.344, "hse06_gap_ev": 0.944, "hse06_gap_without_tail_states_ev": 1.764, "relaxation": {"converged": true, "steps": 17, "energy_change_ev": -2.333, "largest_force_left_ev_per_angstrom": 0.062}, "structure_from_the_learned_potential": {"cubic_cell_side_angstrom": 13.331, "positions_angstrom": {"As": [[6.194, 6.251, 6.667], [8.958, 5.616, 9.021], [4.003, 12.031, 8.361], [8.927, 5.199, 11.491], [8.4, 9.948, 2.652], [6.56, 8.314, 2.126], [11.892, 0.273, 0.166], [0.087, 11.598, 11.455], [11.975, 6.152, 0.762], [10.587, 1.939, 5.75], [4.747, 1.49, 12.998], [12.594, 12.0, 1.956], [9.848, 0.925, 1.482], [0.584, 5.473, 2.218], [10.231, 3.034, 11.472], [2.468, 10.742, 0.993], [0.111, 10.228, 0.447], [10.875, 7.28, 4.333], [10.62, 7.601, 9.027], [0.806, 7.696, 7.651], [2.404, 1.039, 9.882], [4.921, 9.013, 3.951], [1.055, 2.226, 4.367], [9.501, 2.093, 9.263], [12.147, 3.346, 4.374], [0.843, 0.986, 6.56], [8.739, 1.454, 12.65], [12.653, 13.224, 9.404]], "Ge": [[5.429, 2.561, 6.284], [3.762, 10.84, 10.731], [6.301, 11.482, 13.26], [9.059, 9.448, 6.51], [0.299, 7.797, 11.35], [3.233, 6.02, 9.34], [6.367, 11.839, 6.132], [2.197, 4.215, 5.4], [2.76, 8.915, 2.631], [6.822, 2.855, 13.24], [11.273, 2.804, 2.134], [4.782, 3.425, 2.759], [13.288, 6.973, 4.044]], "Se": [[13.1, 2.295, 0.722], [5.472, 10.254, 7.63], [5.502, 13.186, 1.397], [8.69, 11.712, 5.837], [5.387, 9.266, 0.247], [2.333, 12.746, 11.79], [0.192, 1.881, 10.42], [5.248, 11.405, 4.012], [6.829, 6.719, 8.964], [6.652, 4.436, 11.487], [1.07, 9.044, 4.315], [3.171, 7.725, 7.569], [9.131, 9.478, 8.878], [3.844, 2.718, 10.696], [7.274, 4.1, 6.193], [11.285, 9.233, 5.664], [10.16, 4.806, 1.512], [0.625, 6.061, 9.465], [0.341, 5.709, 6.113], [7.0, 3.9, 2.031], [11.207, 3.036, 7.82], [10.306, 13.193, 9.841], [6.087, 0.569, 7.508], [7.759, 7.733, 5.411], [11.112, 7.974, 11.326], [4.726, 1.544, 4.237], [5.932, 12.113, 11.036], [3.298, 2.914, 0.978], [0.838, 9.847, 9.991]], "Te": [[8.841, 11.08, 0.33], [3.337, 3.592, 7.66], [2.16, 12.009, 6.483], [1.699, 12.65, 2.57], [2.324, 6.948, 0.935], [11.99, 13.059, 5.824], [3.94, 5.566, 4.014], [10.638, 8.345, 1.962]]}}, "structure_relaxed_by_dft": {"cubic_cell_side_angstrom": 13.331, "positions_angstrom": {"As": [[6.359, 6.47, 6.634], [8.74, 5.644, 9.25], [3.772, 12.38, 8.432], [8.686, 5.369, 11.71], [8.678, 10.328, 2.249], [6.776, 8.671, 1.968], [11.832, 0.148, 0.335], [0.045, 11.182, 11.708], [12.825, 5.546, 0.287], [10.368, 1.96, 5.798], [4.771, 1.521, 13.048], [12.666, 11.916, 2.129], [9.772, 0.956, 1.475], [1.222, 5.582, 2.008], [10.128, 3.319, 11.466], [2.708, 10.945, 1.03], [0.368, 10.134, 0.678], [11.107, 7.449, 3.857], [10.695, 7.298, 9.06], [0.974, 7.409, 7.706], [1.707, 1.019, 10.005], [5.305, 9.284, 3.91], [0.922, 2.135, 4.441], [9.11, 2.51, 9.27], [12.02, 3.23, 4.445], [0.733, 1.077, 6.716], [8.758, 1.614, 12.645], [11.685, 12.687, 9.092]], "Ge": [[5.493, 2.554, 6.344], [3.681, 11.022, 10.646], [6.339, 11.658, 13.017], [9.34, 9.197, 6.509], [0.306, 7.337, 11.596], [3.28, 5.557, 9.535], [6.34, 11.884, 6.195], [2.169, 4.095, 5.496], [3.152, 9.136, 2.63], [6.789, 2.926, 13.314], [11.291, 2.838, 2.071], [4.809, 3.544, 2.866], [0.242, 7.069, 3.716]], "Se": [[13.079, 2.253, 0.647], [5.172, 10.538, 7.74], [5.574, 13.224, 1.345], [8.617, 11.304, 5.689], [5.654, 9.359, 13.295], [2.026, 12.671, 11.856], [12.631, 1.253, 10.117], [5.205, 11.701, 4.098], [6.713, 6.875, 8.986], [6.431, 4.49, 11.589], [1.449, 9.025, 4.323], [3.327, 7.382, 7.776], [9.526, 9.393, 8.847], [2.171, 2.938, 11.156], [7.228, 4.196, 6.277], [11.493, 9.23, 5.484], [10.818, 5.134, 1.547], [0.708, 5.68, 9.393], [0.344, 5.72, 5.951], [7.045, 3.862, 2.185], [10.889, 3.209, 7.772], [9.462, 0.031, 9.456], [6.789, 0.738, 7.175], [8.517, 7.111, 5.661], [11.148, 7.427, 11.388], [4.533, 1.684, 4.361], [5.765, 12.529, 10.945], [3.387, 2.945, 1.094], [0.912, 9.491, 10.29]], "Te": [[8.917, 11.256, 13.153], [3.318, 3.241, 7.779], [1.78, 11.977, 6.737], [1.757, 12.87, 2.492], [3.03, 7.175, 0.898], [11.856, 13.109, 6.22], [3.951, 5.564, 4.259], [10.618, 8.677, 1.552]]}}, "run_times": ["a learned potential's quench at 0.5 K/ps in LAMMPS, 4 melts to a run, 4 runs (399 to 401 atoms): 7,173 to 7,351 s each on 4 vCPUs (AMD EPYC).", "a learned potential's quench of 6 small cells in LAMMPS (78 atoms): 299 s on 4 vCPUs (AMD EPYC).", "r²SCAN-D3 relaxation, 6 runs (78 to 83 atoms): 149 to 343 s each on 16 vCPUs (AMD EPYC).", "r²SCAN-D3 single point, 6 runs (78 to 83 atoms): 12 to 21 s each on 16 vCPUs (AMD EPYC).", "HSE06 single point, 6 runs (78 to 83 atoms): 41 to 81 s each on 16 vCPUs (AMD EPYC, Intel Xeon)."]}